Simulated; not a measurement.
{"formula": "ScIr4B", "space_group": "P6/mmm", "property": "plasma frequency and Fermi velocity", "method": {"name": "r²SCAN", "program": "The DFT code and BoltzTraP2 26.3.1", "known_error": "In our tests on 28 metals, its plasma frequencies missed the measured ones by 13% in the median and were mostly too high, most of all in the magnets Fe and FeSn, at 1.7 and 2.6 times the measured."}, "notes": ["BoltzTraP2 interpolated the bands from 1560 irreducible k-points. The sums over the Fermi surface are at 300 K, without spin–orbit coupling. The plasma frequency is Drude's, unscreened. All electrons are taken to have one mean free path λ, which isn't calculated. Correlations that make electrons heavier are left out."], "values": {"plasma_frequency_eV": 3.55, "rms_fermi_velocity_1e5_m_per_s": 3.27, "resistivity_times_mean_free_path_1e-16_ohm_m2": 14.1, "lowest_plasma_frequency_eV": 3.2, "highest_plasma_frequency_eV": 4.16, "resistivity_times_mean_free_path_along_best_axis_1e-16_ohm_m2": 10.2, "resistivity_times_mean_free_path_along_worst_axis_1e-16_ohm_m2": 17.3}, "structure": {"cell": {"a": 5.28, "c": 7.393}, "sites": [["Sc", "1a", 0, 0, 0], ["Sc", "1b", 0, 0, 0.5], ["Ir", "2c", "1/3", "2/3", 0], ["Ir", "6i", 0.5, 0, 0.2937], ["B", "2d", "1/3", "2/3", 0.5]], "relaxed_in": "r²SCAN", "starting_structure": "a guess, made by putting other elements into a known structure and scaling its cell"}, "ground_state": {"method": "r²SCAN", "program": "dft", "energy_above_hull_meV_per_atom": 265, "magnetic_order": "none"}, "notes_on_the_results": {"notes": ["The plasma frequency is 3.20 eV in the ab plane and 4.16 along c, with a root mean square of 3.55. On their own k-mesh, these sums have 0.67 states per eV and atom at the Fermi level.", "The resistivity times λ is 17.3 × 10⁻¹⁶ Ω m² in the ab plane and 10.2 along c, with a harmonic mean of 14.1."]}, "run_times": {"this_property": ["r²SCAN single point with band energies (12 atoms, 384 k-points, bands at 48 k-points): 44 s on 4 vCPUs (Intel Xeon).", "r²SCAN single point with band energies, 9 runs (12 atoms, 384 k-points): from 6 s (bands at 100 k-points) to 45 s (bands at 320 k-points) on 16 vCPUs, summing to 3.5 min.", "BoltzTraP2, band interpolation and Boltzmann transport, 5 runs (12 atoms, 9 bands): from 5 s (48 irreducible k-points) to 38 s (1,560 irreducible k-points) on 4 vCPUs (AMD EPYC), summing to 69 s.", "Together these used 63 vCPU-minutes."]}}